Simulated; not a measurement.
{"formula": "RaAg2SnS4", "space_group": "I222", "property": "band gap", "method": {"name": "HSE06, without phonons or spin–orbit coupling, but for the values that name the coupling", "program": "dft", "known_error": "In our tests on 80 compounds of Cu or Ag, HSE06 missed the measured gap by 0.35 eV on average, and was usually too narrow."}, "notes": ["The change that spin–orbit coupling makes to the gap is from HSE06 made self-consistent with it.", "Coordinates of k are in the reciprocal axes of the conventional cell.", "The remaining notes are on the crystal's structure and ground state.", "Nearly all the compounds of Ra from which the hull is built are copies of like elements' compounds, so a missing competing phase is likelier than usual."], "values": {"band_gap_eV": 1.44, "gap_type": "indirect", "valence_top_at": "zone-boundary point k = (0, 0, 1)", "conduction_bottom_at": "Γ", "least_direct_gap_eV": 2.03, "least_direct_gap_at": "zone-boundary point k = (0, 0, 1)", "band_gap_with_spin_orbit_eV": 1.44, "least_direct_gap_with_spin_orbit_eV": 2.03}, "structure": {"cell": {"a": 6.823, "b": 7.263, "c": 8.29}, "sites": [["Ag", "4i", 0, 0, 0.3155], ["Ra", "2b", 0.5, 0, 0], ["Sn", "2d", 0, 0.5, 0], ["S", "8k", 0.2029, 0.309, 0.168]], "relaxed_in": "r²SCAN+rVV10", "starting_structure": "a guess, made by putting other elements into another crystal's structure, with its cell estimated from like compounds, by learned potentials and a fit to DFT's volumes"}, "ground_state": {"method": "r²SCAN+rVV10", "program": "dft", "energy_above_hull_meV_per_atom": 0, "band_gap_eV": 0.83, "band_gap_with_spin_orbit_eV": 0.82, "magnetic_order": "none"}, "run_times": {"this_property": ["HSE06 single point (8 atoms, 96 k-points): 16 s on 16 vCPUs (AMD EPYC).", "HSE06 single point with band energies (8 atoms, 3×3×3 k-mesh, bands at 1 k-point): 9 s on 16 vCPUs (AMD EPYC).", "HSE06+SOC single point with band energies (8 atoms, 3×3×3 k-mesh, bands at 1 k-point): 2.7 min on 32 vCPUs (AMD EPYC).", "Together these used 94 vCPU-minutes."]}}